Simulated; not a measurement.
{"step": "CH2NH2* → CHNH2* + H*", "face": "W(110)", "method": "r²SCAN+rVV10 single points in two plane-wave PAW programs, our DFT code and VASP 6.6.1 (at 600 eV, mostly on its GW or hard potentials, with real-space projectors and from a rough start in RPBE), on a saddle and the minima on its two sides, as rev-vdW-DF2 made them from a learned potential's path. They share the slab of 64 atoms, the k-mesh and the smearing. Both values are without spin, so that they can be compared. rev-vdW-DF2 found no moment at the saddle, though r²SCAN may have a lower, magnetic state. The minima needn't be the lowest states of the reactants and products, and a star marks what is adsorbed. This tests the programs, and says nothing of the functional's own error.", "bonded": {"before": "C to 2 W; N to 1 W", "top": "C to 2 W; H to 1 W; N to 1 W", "after": "C to 3 W; H to 1 W; H to 3 W; N to 1 W"}, "top_above_the_minimum_before_it_eV": {"our DFT code": 0.556, "VASP": 0.551, "difference": "0.005 eV, 0.9% of their mean size"}, "top_above_the_minimum_after_it_eV": {"our DFT code": 1.061, "VASP": 1.066, "difference": "0.005 eV, 0.5% of their mean size"}, "run_times": ["r²SCAN+rVV10 single point on a slab in our DFT code, with a search for lower electronic states, 3 runs (70 atoms): 348 to 452 s each on 16 vCPUs (Intel Xeon)."]}